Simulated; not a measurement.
{"formula": "La5MgAl3", "space_group": "P6_3/mcm", "property": "orbital make-up of the electronic states", "method": {"name": "r²SCAN, with Löwdin's projections of the states", "program": "our DFT code", "known_error": "In our tests on 61 crystals, our DFT code and VASP agreed within 0.05 eV on a centre and 1 point on a share nine times in ten, but another choice of orbitals often changes a share by 10 to 60% of itself, and typically moves a centre by 0.1 eV, or by 0.3 for an early metal's d and 0.7 for a metal's p."}, "notes": ["Our DFT code projects the states on free atoms' orbitals, made orthogonal by Löwdin's method, and our own script averages over energy, so counts and shares are approximate.", "A shell's centre is the mean energy of the middle 80% of its filled states, over all its element's atoms, and its marks are the means around their 10% and 90% points. Its count includes its share of the bonds, so a formally empty shell has one too.", "Energies are from the Fermi level, and states are counted down to −12 eV, or −17 for La 5d and Al 3p. A shell may have gaps between its marks, so its centre is a mean and needn't be a level. Weight in a distant band can pull a mark far out, and the centre too.", "Densities of states are of both spins, and are converged to about 5%, except beside narrow peaks and in dips. Those at the Fermi level are averaged over about 0.1 eV, so beside a steep edge they take in its tail.", "The rest of the states lies in shells that aren't named, such as most elements' outer s, or in no orbital, as between the atoms. Most metals' empty p shells aren't projected on, so their neighbours' counts and shares take in part of that weight.", "The d shell of La is wide enough to take in part of the neighbours' states, so its weight in the filled states and at the Fermi level can be too high.", "The f shell of La is empty in the free atom, so its count is mixed in from other states, and its weight in the filled states and at the Fermi level depends much on the projection."], "values": {"filled_shells": {"La 5d": {"electrons_per_atom": 2.3, "centre_eV": -1.33, "lower_mark_eV": -4.1, "upper_mark_eV": -0.2}, "La 4f": {"electrons_per_atom": 0.1, "centre_eV": -0.83, "lower_mark_eV": -2.8, "upper_mark_eV": -0.1}, "Al 3p": {"electrons_per_atom": 2.1, "centre_eV": -1.19, "lower_mark_eV": -2.5, "upper_mark_eV": -0.4}}, "states_at_the_fermi_level_per_eV_per_atom": 1.0, "mean_states_per_eV_per_atom_in_ranges_from_the_fermi_level": {"−1.5 to 0 eV": 1.01, "−0.3 to 0 eV": 0.83, "0 to 0.3 eV": 0.98, "0 to 1.5 eV": 0.97}, "shares_at_the_fermi_level_percent": {"La 5d": 70, "Al 3p": 15, "La 4f": 7, "the rest": 8}, "states_at_the_fermi_level_per_eV_per_atom_of_its_element": {"La 5d": 1.25, "La 4f": 0.12, "Al 3p": 0.45}}, "structure": {"cell": {"a": 9.504, "c": 6.821}, "sites": [["Mg", "2b", 0, 0, 0], ["La", "4d", "1/3", "2/3", 0], ["La", "6g", 0.3162, 0, 0.25], ["Al", "6g", 0.6567, 0, 0.25]], "relaxed_in": "r²SCAN", "starting_structure": "a guess, made by putting other elements into a known structure and scaling its cell"}, "ground_state": {"method": "r²SCAN", "program": "our DFT code", "energy_above_hull_meV_per_atom": 80, "magnetic_order": "none"}, "notes_on_the_results": {"notes": ["Within 1.5 eV of the Fermi level the density of states, per eV and atom and averaged over about 0.1 eV, is highest (1.55) at −0.80 eV. It stays above half of that from −1.28 to −0.33 eV. Within 1.5 eV of the Fermi level it is lowest (0.52) at +0.70 eV."]}, "run_times": {"this_property": ["Our DFT code, r²SCAN single point with density of states (18 atoms, 5×5×5 k-mesh, 640-point k-mesh for the density of states): 39 s on 16 vCPUs (AMD EPYC)."]}}